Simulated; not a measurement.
{"material": "P-6m2 WN(10-10) on I-42m Cu₂CdGeTe₄(001)", "family": "metals on semiconductors and insulators", "design": {"substrate": "Cu2CdGeTe4", "film": "WN", "fit": 1}, "method": "One abrupt interface between two stoichiometric slabs in vacuum, at 0 K, with the film strained to the substrate. Indices are on the axes of each space group's standard setting. Each crystal was relaxed beforehand in r²SCAN+rVV10 in VASP. The learned potential PET-MAD ranked its faces and endings, and with D3 chose the arrangement, and but for magnetic metals and some other magnets set the film's thinning and inner displacements and each slab's far face, which DFT holds as they are. r²SCAN+rVV10 in our DFT code (PAW, 480 eV, dipole correction) relaxed up to 6 Å on each side of the interface, and the same atoms of each slab alone, for up to three pairs of endings. The values are those of the pair with the highest work of separation less the cost of its two cuts, which is the potential's less what the bare slabs gain in DFT. Band edges are those of the unstrained bulk crystals in HSE06, plus any spin–orbit shift from r²SCAN in VASP, lined up by the atoms' potentials in each slab's middle, and followed to the interface along any field there.", "check_against_measurements": {"summary": "The barriers were compared with published measurements on 249 pairs, whatever face was measured and with a pair's two barriers related by its measured gap, and were 0.45 eV off for electrons and 0.53 for holes (root mean square), with the largest misses on wide gaps. Their differences between two substrates under one metal beat predicting none, though for electrons only narrowly without the gaps of over 5 eV, but those between two metals on one substrate didn't: they were 0.44 eV off against 0.38, though 70% of those measured at 0.2 eV or more had the right sign. The works were compared with those of 62 pairs, mostly from liquid drops on ceramics or glass and then raised by 28% (the median by which the solid metals' calculated surface energies exceed their liquids' measured surface tensions), and were 0.76 J/m² too high on average, most of all on nitrides, SiC and diamond, and their differences were worse than predicting none (1.04 against 0.54 J/m²). The dipole is unchecked. Where two metals' barriers were calculated to differ by 0.65 eV or more, the measured difference was typically a third of that, so a ranking of metals is the calculation's, and may not hold in real contacts. The 25 electron barriers that were calculated at 0.6 eV or less, with 1.5 eV or more for holes, were 0.5 eV too low on average. About a fifth of the library was added after this comparison: most of its magnets, ordered alloys and semimetals, every crystal of over 24 atoms, and those with Pr, Nd or a noble gas. Eleven electron barriers with those metals, seven of them Cr's, were then 0.77 eV off, or 0.43 without Cr on BN, which was 2.2 eV too low. Three more were stopped unfinished.", "properties": {"electron barrier": {"bar": "missed, with an error in a change of substrate of 0.63 eV, against a bar of 0.40 and 1.31 for predicting no change", "least_change_taken_as_resolved": "0.65 eV"}, "hole barrier": {"bar": "missed, with an error in a change of substrate of 0.80 eV, against a bar of 0.40 and 1.71 for predicting no change", "least_change_taken_as_resolved": "0.8 eV"}}, "failed": {"a barrier's change between two metals on one substrate": "an error of 0.44 eV, against a bar of 0.40 and 0.38 for predicting no change", "work of separation": "an error in a change of 1.04 J/m², against a bar of 0.45 and 0.54 for predicting no change"}}, "warnings": ["Spin–orbit coupling may close or invert Cu₂CdGeTe₄'s gap, which these edges don't allow for, so they may be out by a few tenths of an eV.", "Nothing tests how far the two crystals would react in time, or whether this interface could be grown. Other faces, endings or oxygen contents can give very different values."], "caution": "Some of these results are doubtful; see the notes after them.", "substrate": {"formula": "Cu2CdGeTe4", "space_group": "I-42m", "lattice_lengths_A": [6.153, 6.153, 11.938], "face": "(001)", "cells_in_the_ending": 1, "outer_planes_before_relaxing": "Cu, Te₂ at 1.3 Å, CdGe at 3.0 Å (the cut goes through a plane of Cu₂, and leaves it partly filled, with Cu)", "on_the_relaxed_bare_face": "each element's outermost atom lies at a depth of 0.0 Å for Cu, 0.0 Å for Te, 1.7 Å for Cd and 1.8 Å for Ge", "hse06_gap_eV": 0.53, "r2scan_rvv10_gap_without_spin_orbit_coupling_eV": 0.16, "spin_orbit_coupling_included": true, "bare_ionisation_energy_eV": 4.85, "bare_electron_affinity_eV": 4.33}, "film": {"formula": "WN", "space_group": "P-6m2", "lattice_lengths_A": [2.845, 2.845, 2.888], "face": "(10-10)", "cells_in_the_ending": 1, "outer_planes_before_relaxing": "N, W at 0.8 Å, N at 2.5 Å", "on_the_relaxed_bare_face": "each element's outermost atom lies at a depth of 0.0 Å for N and 0.7 Å for W", "note": "The lattice lengths are the unstrained crystal's, and the bare levels the strained film's.", "bare_work_function_eV": 5.05}, "fit": "9 cells of WN(10-10) on 2 of Cu₂CdGeTe₄(001), with [1-210] along [110], in 75.7 Å² and 154 atoms; the film is strained by +1.9% and +0.4% in the plane and −0.7% along its normal", "values": {"electron_barrier_eV": 0.46, "hole_barrier_eV": 0.06, "work_of_separation_J_per_m2": 0.58, "shortest_distance_across_A": 1.96, "interface_dipole_eV": 0.26}, "standard_errors": {"electron_barrier_eV": 0.2, "hole_barrier_eV": 0.2, "interface_dipole_eV": 0.2}, "definitions": {"electron_barrier_eV": "The substrate's conduction edge less the Fermi level.", "hole_barrier_eV": "The Fermi level less the substrate's valence edge.", "work_of_separation_J_per_m2": "The energy to part the interface into two relaxed slabs, with the film still strained.", "shortest_distance_across_A": "The shortest distance between an atom of the substrate and one of the film.", "interface_dipole_eV": "How far joining raises the film's levels against the substrate's, from where a common vacuum level puts them.", "standard_errors": "Rough allowances for tied endings, a field in a slab, charge in r²SCAN's bands or a semimetal's gap on the k-mesh. They aren't statistical, and leave out the method's own error."}, "search": ["the learned potential PET-MAD, with D3's dispersion, relaxed 32 placings, and has a work of separation of 0.55 J/m² for this one", "Cu₂CdGeTe₄ ends, before relaxing and in one cell of its face, in Cu, Te₂ at 1.3 Å, CdGe at 3.0 Å (the cut goes through a plane of Cu₂, and leaves it partly filled, with Cu)", "WN ends, before relaxing and in one cell of its face, in N, W at 0.8 Å, N at 2.5 Å"], "other_endings": [], "bonding": "shortest distance across 1.96 Å (N–Cu, the film's atom first); contacts within 1.17 times their covalent radii and 0.7 Å of both atoms' shortest: N–Cu 4.0 per nm² at 1.96–2.20 Å, W–Cu 2.6 per nm² at 2.70–2.86 Å", "structure": {"cell_A": [[6.153, 6.153, 0.0], [-6.153, 6.153, 0.0], [0.0, 0.0, 48.0]], "symbols": "Cu Te Te Cd Ge Te Te Cu Cu Te Te Cd Ge Te Te Cu Cu Te Te Cd Ge Te Te Cu Cu Te Te Cd Ge Te Te Cu Cu Te Te Cd Ge Te Te Cu Cu Te Te Cd Ge Te Te Cu Cu Te Te Cd Ge Te Te Cu Cu Te Te Cd Ge Te Te Cu W N W N W N W N W N W N W N W N W N W N W N W N W N W N W N W N W N W N W N W N W N W N W N W N W N W N W N W N W N W N W N W N W N W N W N W N W N W N W N W N W N W N W N W N W N", "substrate_atoms": 64, "positions_from_the_learned_potential_A": [[-3.07, 6.18, 6.74], [1.26, 4.59, 6.78], [-1.23, 7.74, 6.78], [-3.08, 9.22, 8.36], [6.15, 6.15, 8.47], [4.67, 4.69, 10.08], [-4.68, 7.61, 10.08], [0.0, 3.08, 11.41], [-3.08, 6.15, 11.41], [-1.63, 7.78, 12.76], [1.63, 4.53, 12.76], [0.0, 0.0, 14.4], [3.08, 3.08, 14.4], [1.63, 1.63, 16.04], [4.53, 4.53, 16.04], [-3.08, 6.15, 17.38], [0.0, 3.08, 17.38], [1.45, 4.7, 18.72], [-1.45, 7.6, 18.72], [3.08, 3.08, 20.37], [0.0, 0.0, 20.37], [4.7, 4.7, 22.01], [1.45, 1.45, 22.01], [0.0, 3.08, 23.35], [-3.08, 6.15, 23.35], [-1.62, 7.77, 24.68], [1.64, 4.54, 24.7], [-6.06, 6.21, 26.44], [-2.99, 9.29, 26.33], [1.68, 1.81, 27.99], [-1.49, 10.64, 28.0], [0.15, 9.04, 29.26], [3.08, 6.18, 6.74], [1.26, 10.75, 6.78], [-1.23, 1.58, 6.78], [3.07, 9.22, 8.36], [-0.0, 6.15, 8.47], [-1.48, 4.69, 10.08], [1.47, 7.61, 10.08], [0.0, 9.23, 11.41], [3.08, 6.15, 11.41], [-1.63, 1.63, 12.76], [-4.53, 4.53, 12.76], [0.0, 6.15, 14.4], [-3.08, 3.08, 14.4], [1.63, 7.78, 16.04], [-1.63, 4.53, 16.04], [3.08, 6.15, 17.38], [0.0, 9.23, 17.38], [-4.7, 4.7, 18.72], [-1.45, 1.45, 18.72], [-3.08, 3.08, 20.37], [0.0, 6.15, 20.37], [-1.45, 4.7, 22.01], [1.45, 7.6, 22.01], [0.0, 9.23, 23.35], [3.08, 6.15, 23.35], [4.56, 7.74, 24.69], [1.6, 10.69, 24.67], [-0.08, 6.08, 26.38], [3.0, 9.15, 26.27], [1.74, 7.56, 27.91], [-1.94, 4.59, 27.88], [-0.03, 3.32, 29.13], [-0.76, 5.89, 41.26], [-2.81, 5.9, 40.57], [-1.78, 4.87, 38.92], [-3.83, 4.87, 38.09], [-0.76, 5.89, 36.46], [-2.8, 5.89, 35.66], [-1.78, 4.86, 34.0], [-3.83, 4.86, 33.24], [-0.74, 5.88, 31.59], [-2.79, 5.89, 30.92], [-2.81, 7.95, 41.26], [1.29, 1.79, 40.57], [-3.83, 6.92, 38.92], [0.27, 0.77, 38.09], [-2.81, 7.94, 36.46], [1.3, 1.79, 35.66], [-3.83, 6.91, 34.01], [0.27, 0.75, 33.27], [-2.81, 7.93, 31.6], [1.3, 1.76, 30.98], [1.29, 3.84, 41.26], [-0.76, 3.84, 40.57], [0.27, 2.82, 38.92], [-1.78, 2.82, 38.09], [1.3, 3.84, 36.46], [-0.75, 3.84, 35.66], [0.27, 2.81, 34.02], [-1.78, 2.81, 33.25], [1.33, 3.84, 31.61], [-0.71, 3.82, 30.92], [-2.81, 3.84, 41.26], [1.29, 10.0, 40.57], [2.32, 8.97, 38.92], [0.27, 8.97, 38.09], [-2.81, 3.84, 36.46], [1.3, 9.99, 35.66], [2.32, 8.97, 34.0], [0.27, 8.96, 33.23], [-2.8, 3.83, 31.59], [1.29, 9.99, 30.88], [-4.86, 5.89, 41.26], [5.4, 5.9, 40.57], [0.27, 11.02, 38.92], [4.37, 4.87, 38.09], [-4.86, 5.89, 36.46], [5.4, 5.89, 35.66], [0.27, 11.01, 34.01], [4.36, 4.87, 33.26], [-4.84, 5.88, 31.61], [5.4, 5.89, 30.93], [-0.76, 1.79, 41.26], [3.34, 7.95, 40.57], [4.37, 6.92, 38.92], [2.32, 6.92, 38.09], [-0.76, 1.79, 36.46], [3.35, 7.94, 35.66], [4.37, 6.91, 34.02], [2.33, 6.91, 33.25], [-0.76, 1.76, 31.61], [3.37, 7.94, 30.93], [1.29, 7.95, 41.26], [-0.76, 7.95, 40.57], [0.27, 6.92, 38.92], [-1.78, 6.92, 38.09], [1.3, 7.94, 36.46], [-0.75, 7.94, 35.66], [0.27, 6.91, 34.0], [-1.77, 6.91, 33.24], [1.32, 7.93, 31.58], [-0.74, 7.95, 30.88], [-0.76, 10.0, 41.26], [3.34, 3.84, 40.57], [-1.78, 8.97, 38.92], [2.32, 2.82, 38.09], [-0.76, 9.99, 36.46], [3.35, 3.84, 35.66], [-1.78, 8.96, 34.01], [2.32, 2.81, 33.27], [-0.76, 10.0, 31.6], [3.34, 3.83, 30.95], [3.34, 5.89, 41.26], [1.29, 5.9, 40.57], [2.32, 4.87, 38.92], [0.27, 4.87, 38.09], [3.35, 5.89, 36.46], [1.3, 5.89, 35.66], [2.33, 4.87, 34.02], [0.27, 4.86, 33.25], [3.35, 5.89, 31.6], [1.31, 5.88, 30.92]], "relaxed_positions_A": [[-3.07, 6.18, 6.74], [1.26, 4.59, 6.78], [-1.23, 7.74, 6.78], [-3.08, 9.22, 8.36], [6.15, 6.15, 8.47], [4.67, 4.69, 10.08], [-4.68, 7.61, 10.08], [0.0, 3.08, 11.41], [-3.08, 6.15, 11.41], [-1.63, 7.78, 12.76], [1.63, 4.53, 12.76], [0.0, 0.0, 14.4], [3.08, 3.08, 14.4], [1.63, 1.63, 16.04], [4.53, 4.53, 16.04], [-3.08, 6.15, 17.38], [0.0, 3.08, 17.38], [1.45, 4.7, 18.72], [-1.45, 7.6, 18.72], [3.08, 3.08, 20.37], [0.0, 0.0, 20.37], [4.7, 4.7, 22.01], [1.45, 1.45, 22.01], [0.0, 3.08, 23.35], [-3.08, 6.15, 23.35], [-1.63, 7.79, 24.67], [1.63, 4.56, 24.69], [-6.07, 6.23, 26.44], [-3.0, 9.31, 26.32], [1.62, 1.88, 28.02], [-1.5, 10.65, 28.03], [0.15, 9.04, 29.25], [3.08, 6.18, 6.74], [1.26, 10.75, 6.78], [-1.23, 1.58, 6.78], [3.07, 9.22, 8.36], [-0.0, 6.15, 8.47], [-1.48, 4.69, 10.08], [1.47, 7.61, 10.08], [0.0, 9.23, 11.41], [3.08, 6.15, 11.41], [-1.63, 1.63, 12.76], [-4.53, 4.53, 12.76], [0.0, 6.15, 14.4], [-3.08, 3.08, 14.4], [1.63, 7.78, 16.04], [-1.63, 4.53, 16.04], [3.08, 6.15, 17.38], [0.0, 9.23, 17.38], [-4.7, 4.7, 18.72], [-1.45, 1.45, 18.72], [-3.08, 3.08, 20.37], [0.0, 6.15, 20.37], [-1.45, 4.7, 22.01], [1.45, 7.6, 22.01], [0.0, 9.23, 23.35], [3.08, 6.15, 23.35], [4.55, 7.76, 24.7], [1.58, 10.71, 24.67], [-0.06, 6.13, 26.34], [3.01, 9.2, 26.26], [1.77, 7.59, 27.92], [-1.99, 4.73, 27.86], [-0.12, 3.45, 29.05], [-0.75, 5.87, 41.3], [-2.8, 5.87, 40.61], [-1.77, 4.84, 38.97], [-3.82, 4.84, 38.13], [-0.75, 5.86, 36.5], [-2.8, 5.86, 35.7], [-1.76, 4.83, 34.02], [-3.82, 4.83, 33.28], [-0.74, 5.87, 31.62], [-2.8, 5.87, 30.95], [-2.8, 7.92, 41.3], [1.3, 1.77, 40.61], [-3.83, 6.89, 38.97], [0.28, 0.74, 38.13], [-2.8, 7.91, 36.5], [1.31, 1.76, 35.7], [-3.81, 6.88, 34.05], [0.29, 0.71, 33.3], [-2.8, 7.9, 31.63], [1.33, 1.71, 31.0], [1.3, 3.81, 41.3], [-0.75, 3.82, 40.61], [0.28, 2.79, 38.97], [-1.77, 2.79, 38.13], [1.3, 3.81, 36.5], [-0.74, 3.81, 35.7], [0.29, 2.78, 34.03], [-1.76, 2.79, 33.27], [1.32, 3.8, 31.63], [-0.69, 3.77, 30.89], [-2.8, 3.81, 41.3], [1.3, 9.97, 40.61], [2.33, 8.95, 38.97], [0.28, 8.94, 38.13], [-2.8, 3.81, 36.5], [1.31, 9.96, 35.7], [2.34, 8.93, 34.02], [0.29, 8.93, 33.26], [-2.8, 3.8, 31.61], [1.29, 9.96, 30.89], [-4.85, 5.87, 41.3], [5.4, 5.87, 40.61], [0.28, 11.0, 38.97], [4.38, 4.84, 38.13], [-4.85, 5.86, 36.5], [5.41, 5.86, 35.7], [0.28, 10.97, 34.04], [4.37, 4.85, 33.3], [-4.83, 5.86, 31.64], [5.41, 5.87, 30.95], [-0.75, 1.76, 41.3], [3.35, 7.92, 40.61], [4.38, 6.89, 38.97], [2.33, 6.89, 38.13], [-0.75, 1.76, 36.5], [3.36, 7.91, 35.7], [4.39, 6.88, 34.04], [2.34, 6.88, 33.28], [-0.74, 1.73, 31.64], [3.38, 7.91, 30.95], [1.3, 7.92, 41.3], [-0.75, 7.92, 40.61], [0.28, 6.89, 38.97], [-1.77, 6.89, 38.13], [1.3, 7.91, 36.5], [-0.74, 7.91, 35.7], [0.29, 6.88, 34.02], [-1.76, 6.89, 33.28], [1.32, 7.89, 31.6], [-0.73, 7.93, 30.89], [-0.75, 9.97, 41.3], [3.35, 3.82, 40.61], [-1.77, 8.95, 38.97], [2.33, 2.79, 38.13], [-0.75, 9.96, 36.5], [3.36, 3.81, 35.7], [-1.75, 8.94, 34.03], [2.35, 2.78, 33.3], [-0.75, 9.97, 31.62], [3.34, 3.8, 30.97], [3.35, 5.87, 41.3], [1.3, 5.87, 40.61], [2.33, 4.84, 38.97], [0.28, 4.84, 38.13], [3.36, 5.86, 36.5], [1.31, 5.86, 35.7], [2.34, 4.83, 34.04], [0.29, 4.82, 33.27], [3.36, 5.86, 31.62], [1.31, 5.85, 30.93]], "largest_force_eV_per_A": 0.075}, "notes_on_the_results": {"known_limit": "Against measurements of liquid metals on crystals with a gap, this method's works of separation did worse than predicting no change. They are those of ideal, clean faces, and can be many times the measured ones, above all on diamond, SiC and nitrides. Our DFT code often warns that a k-mesh, which is shifted off Γ, lacks the crystal's symmetry. For 107 bulk crystals with that warning, the HSE06 gaps were within 0.1 eV of VASP's. Its effect on the slabs is untested. ", "warnings": ["Cu₂CdGeTe₄'s bare levels, and so the dipole, are those of its partly filled plane, and may be far from a real surface's. So may the line-up, where the crystals hardly bond.", "The Fermi level has reached r²SCAN's own valence band, whose carriers hold it back, so the barriers are less sure. The edges are read just behind the relaxed atoms.", "Alone, the slab of Cu₂CdGeTe₄ has rearranged, moving an atom of Cu by 1.3 Å. Its bare levels are that slab's, and the work is measured against it."]}, "run_times": ["structure search with the learned potential PET-MAD and D3 (154 atoms): 210 s on 16 vCPUs (AMD EPYC).", "r²SCAN+rVV10 potentials and edges of a bulk crystal in our DFT code (8 atoms): 7 s on 16 vCPUs (AMD EPYC).", "HSE06 band edges of a bulk crystal in our DFT code (8 atoms): 37 s on 16 vCPUs (AMD EPYC).", "r²SCAN+rVV10 relaxation of a slab in our DFT code, 3 runs (64 to 154 atoms): 31 to 524 s each on 16 vCPUs (AMD EPYC, Intel Xeon).", "r²SCAN+rVV10 single point of a slab in our DFT code, 3 runs (64 to 154 atoms): 69 to 556 s each on 16 vCPUs (AMD EPYC, Intel Xeon)."]}